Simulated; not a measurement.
{"formula": "CaBi2B4O10", "space_group": "P-1", "property": "Bader charges", "method": {"name": "r²SCAN, with Bader's analysis of the density", "program": "our DFT code", "known_error": "In our tests on over 100 crystals, our DFT code's and VASP's mean charges of an element differed by 0.01 e in the median, and by about 0.3 e at most, in perchlorates, where our DFT code's match a calculation with all the electrons."}, "notes": ["Sites are numbered by element in the order of the structure's list, and are given only where an element's atoms differ by 0.05 e or more.", "A Bader charge is not an oxidation state: in a salt it's usually smaller, and in an alloy it also counts how the atoms share the space.", "Our own script averages the atoms' charges, and gives any maximum of the density on a bond between two like atoms of a non-metal or metalloid to those atoms.", "The values leave out spin–orbit coupling.", "The remaining notes are on the crystal's structure and ground state.", "With spin–orbit coupling a gap in r²SCAN is usually too narrow, so it needn't be nearer the real one than the gap without."], "values": {"mean_charges_e": {"Ca": 1.67, "Bi": 2.01, "B": 2.42, "O": -1.54}, "charges_of_unlike_sites_e": {"Bi1": 1.96, "Bi2": 2.06, "O1": -1.43, "O2": -1.52, "O3": -1.63, "O4": -1.57, "O5": -1.63, "O6": -1.5, "O7": -1.27, "O8": -1.65, "O9": -1.52, "O10": -1.63}, "mean_basin_volumes_Å3": {"Ca": 12.1, "Bi": 18.8, "B": 1.5, "O": 14.6}}, "structure": {"cell": {"a": 6.651, "b": 6.867, "c": 9.566, "alpha": 93.68, "beta": 108.69, "gamma": 100.78}, "sites": [["Ca", "2i", 0.0331, 0.3754, 0.1727], ["Bi", "2i", 0.2613, 0.8694, 0.3286], ["Bi", "2i", 0.3059, 0.4689, 0.6002], ["B", "2i", 0.1473, 0.8826, 0.6331], ["B", "2i", 0.204, 0.1786, 0.8309], ["B", "2i", 0.3891, 0.6998, 0.0627], ["B", "2i", 0.4063, 0.2561, 0.1055], ["O", "2i", 0.0652, 0.3056, 0.7518], ["O", "2i", 0.0728, 0.6775, 0.6074], ["O", "2i", 0.1112, 0.9684, 0.7577], ["O", "2i", 0.1967, 0.6522, 0.0814], ["O", "2i", 0.2181, 0.1856, 0.989], ["O", "2i", 0.2453, 0.988, 0.5479], ["O", "2i", 0.3524, 0.6112, 0.4114], ["O", "2i", 0.3945, 0.6946, 0.918], ["O", "2i", 0.4044, 0.2911, 0.2456], ["O", "2i", 0.4214, 0.2443, 0.8199]], "relaxed_in": "r²SCAN", "starting_structure": "a guess, made by putting other elements into another crystal's structure, and relaxing or resizing it with learned potentials"}, "ground_state": {"method": "r²SCAN", "program": "our DFT code", "energy_above_hull_meV_per_atom": 0, "magnetic_order": "none"}, "notes_on_the_results": {"notes": ["The remaining notes are on the crystal's structure and ground state.", "Without spin–orbit coupling, a wide gap in r²SCAN of an oxide of Bi is typically within about 10% of the measured edge of absorption."]}, "run_times": {"this_property": ["Our DFT code, r²SCAN single point with Bader charges (34 atoms, 120 k-points): 33 s on 16 vCPUs (AMD EPYC)."]}}